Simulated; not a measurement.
{"property": "how strain changes a point defect's energies", "host": "polar orthorhombic HfO2", "formula": "HfO2", "defect": "C on a site of O paired with Sc on a site of Hf", "symbol": "C_O–Sc_Hf", "method": "Plane-wave PAW DFT, in a supercell of 144 sites with one k-point away from Γ, Gaussian smearing of 0.01 eV and no symmetry, at 0 K and without vibrations, dispersion or spin–orbit coupling. Each charge starts from its own lowest site, structure and spin, which a search of many sites, rebonded shapes and random moves had found in r²SCAN and HSE06, without strain and with an older build. HSE06 relaxed the atoms to 0.005 eV/Å without strain, and to 0.01 at each strain of the series. DD-r²SCAN and r²SCAN each moved the atoms again, without strain. Each method has its own lattice and elastic constants, and its cutoff's middle is 510 eV in HSE06, 570 eV in DD-r²SCAN and 570 eV in r²SCAN. DD-r²SCAN is a dielectric-dependent global hybrid on r²SCAN, whose 21.2% of exact exchange is the inverse of r²SCAN's optical permittivity. Each relaxed cell was searched for lower electronic states, with an open shell's net spin held. A strained one starts from the unstrained structure and magnetic order, so another form may come lower under strain. Dipoles come from the stress less the perfect supercell's, averaged over the defect's own symmetry. Charged formation energies have Kumagai and Oba's correction, with r²SCAN's static permittivity and its slope in the strain. Their dipoles take the band edge's own slope, in place of the program's estimated offset.", "known_error": "Against measurements, and as a share of their mean size, HSE06 missed the volumes of 12 dopants in Si, Ge, GaAs and diamond by 20% on average, the pressure shifts of 16 levels in Si, Ge, GaAs and InP by 19%, and the traceless dipoles of 6 defects in Si and diamond by 26%, with every clear sign right. Most of those levels' shifts are largely the band's own. No other host was checked, and so no oxide or nitride.", "definitions": "Strain and stress are positive in tension. The conventional cell's a lies along x and its b in the plane of x and y, and tensors are listed as xx, yy, zz, yz, xz and xy. The elastic dipole is minus the formation energy's slope in the strain, with the atoms' chemical potentials fixed. The relaxation volume is that energy's slope in the pressure, where 1 Å³ is 6.24 meV/GPa. It's the crystal's change of volume at a fixed number of sites. An atom's listed neighbours are only its nearest, and may leave out bonds that are over about a tenth longer. A charged defect's values depend on where its electrons go, and have the Fermi level tied to the valence band's top unless they name the conduction band. Where a strain splits either edge, dipoles and slopes take its mean, while the series takes the highest valence state and the lowest conduction one. Under biaxial strain the crystal is a film on the named plane with a free face, and under uniaxial stress a bar along the named direction with free sides, both by linear elasticity. The values hold only for the printed form and its copies under the host's symmetry. Any form on an unlike site or along an unlike bond wasn't strained, though it can lie close in energy and have slopes of the other sign.", "notes": ["By the search it can also take the charge -3, -2 and +5, at which it wasn't strained.", "All the methods share a supercell and k-point that needn't have the host's symmetry. Where an unpaired electron has nearly equal orbitals to choose from, that can pick one or turn the dipole."], "host_crystal": {"space_group": "Pca2_1", "a_b_c_Å": {"HSE06": [5.245, 5.034, 5.061], "DD-r²SCAN": [5.226, 5.017, 5.043], "r²SCAN": [5.246, 5.03, 5.059]}, "volume_per_atom_Å3": {"HSE06": 11.14, "DD-r²SCAN": 11.02, "r²SCAN": 11.12}, "bulk_modulus_GPa": {"HSE06": 222, "DD-r²SCAN": 235, "r²SCAN": 223}, "elastic_constants_in_HSE06_GPa": {"C11": 384, "C12": 146, "C13": 108, "C22": 425, "C23": 134, "C33": 416, "C44": 100, "C55": 93, "C66": 137}, "band_gap_eV": {"HSE06": 6.09, "DD-r²SCAN": 6.9, "r²SCAN": 4.94}, "gap_under_pressure_meV_per_GPa": {"HSE06": 8.8, "DD-r²SCAN": 11.3, "r²SCAN": 11.1}, "dipole_to_add_per_unit_charge_for_the_conduction_band_in_HSE06_eV": [-0.1, 2.9, 3.4, 0.0, 0.0, 0.0]}, "states": [{"charge": 3, "net_spin_μB": 0, "structure_in_HSE06": {"point_group_within_0.1_Å": "1", "in_words": "One Sc has 6 O at 1.94 to 2.23 Å and 1 C at 2.39 Å, and lies 0.57 Å from a site of Hf, which in the perfect crystal has 7 neighbours at a mean 2.15 Å. One C lies between the sites, with 2 O at 1.29 to 1.31 Å and 1 Hf at 2.29 Å. A site of O, which in the perfect crystal has 3 neighbours at a mean 2.10 Å, is empty, with 2 Hf at 2.27 to 2.36 Å and 1 Sc at 2.57 Å from its middle. The host's other largest moves are O by 0.72 Å and O by 0.46 Å.", "nearest_atoms_Å": ["C 0.04 -0.93 0.37", "Sc -0.98 1.23 0.19", "O -0.98 -0.84 -0.42", "O -0.21 -0.37 1.53", "O -2.26 1.78 1.53", "O 0.34 1.96 -1.15", "O -2.44 1.76 -1.11", "O 0.42 2.09 1.46", "Hf 1.95 -2.18 0.23", "Hf 1.55 0.82 -2.53"]}, "Bader_charges_and_volumes_in_HSE06": "Sc +2.12 e and 8.0 Å³; C +1.14 e and 7.5 Å³; the perfect host's Hf +2.78 e and 9.7 Å³; the perfect host's O -1.39 e and 11.9 Å³", "elastic_dipole_eV": {"HSE06": [13.4, 10.5, 11.7, -4.2, -5.2, -1.5], "DD-r²SCAN": [13.0, 9.9, 11.5, -4.2, -5.5, -1.8], "r²SCAN": [12.6, 10.1, 11.2, -3.9, -5.2, -1.7]}, "relaxation_volume_Å3": {"HSE06": 8.7, "DD-r²SCAN": 7.9, "r²SCAN": 8.2}, "relaxation_volume_with_the_Fermi_level_at_the_conduction_band_Å3": {"HSE06": 12.9, "DD-r²SCAN": 13.3, "r²SCAN": 13.5}, "slopes_of_the_formation_energy": {"meV_per_%_of_biaxial_strain": {"(0 0 1)": {"HSE06": -170, "DD-r²SCAN": -160, "r²SCAN": -160}}, "meV_per_%_of_strain_under_uniaxial_stress": {"[1 0 0]": {"HSE06": -83, "DD-r²SCAN": -80, "r²SCAN": -76}}}}, {"charge": 2, "net_spin_μB": 1, "structure_in_HSE06": {"point_group_within_0.04_Å": "1", "in_words": "One Sc has 6 O at 1.98 to 2.27 Å and 1 C at 2.20 Å, and lies 0.46 Å from a site of Hf, which in the perfect crystal has 7 neighbours at a mean 2.15 Å. One C lies between the sites, with 2 O at 1.38 to 1.40 Å, 1 Sc at 2.20 Å and 1 Hf at 2.27 Å. A site of O, which in the perfect crystal has 3 neighbours at a mean 2.10 Å, is empty, with 2 Hf at 2.21 to 2.33 Å and 1 Sc at 2.47 Å from its middle. The host's other largest moves are O by 0.55 Å and O by 0.38 Å. The largest moments, in μB, are 0.42 on C, 0.13 on Sc, 0.12 on O and 0.10 on O.", "nearest_atoms_Å": ["C 0.03 -0.83 0.35", "Sc -0.95 1.13 0.19", "O -1.17 -0.94 -0.33", "O -0.26 -0.44 1.66", "O -2.27 1.76 1.53", "O 0.31 2.04 -1.14", "O -2.45 1.77 -1.09", "O 0.41 2.09 1.47", "Hf 1.88 -2.14 0.26", "Hf 1.52 0.82 -2.48"]}, "Bader_charges_and_volumes_in_HSE06": "Sc +2.08 e and 8.2 Å³; C +0.51 e and 9.5 Å³", "elastic_dipole_eV": {"HSE06": [5.7, 8.7, 6.1, -4.6, -4.3, -2.5], "DD-r²SCAN": [5.3, 8.5, 6.0, -4.7, -4.4, -3.0], "r²SCAN": [5.4, 8.7, 6.1, -4.4, -4.2, -2.7]}, "relaxation_volume_Å3": {"HSE06": 4.8, "DD-r²SCAN": 4.4, "r²SCAN": 4.7}, "relaxation_volume_with_the_Fermi_level_at_the_conduction_band_Å3": {"HSE06": 7.6, "DD-r²SCAN": 8.1, "r²SCAN": 8.3}, "slopes_of_the_formation_energy": {"meV_per_%_of_biaxial_strain": {"(0 0 1)": {"HSE06": -109, "DD-r²SCAN": -102, "r²SCAN": -104}}, "meV_per_%_of_strain_under_uniaxial_stress": {"[1 0 0]": {"HSE06": -22, "DD-r²SCAN": -17, "r²SCAN": -17}}}}, {"charge": -1, "net_spin_μB": 0, "structure_in_HSE06": {"point_group_within_0.1_Å": "1", "in_words": "One C has 1 O at 1.52 Å, 2 Hf at 2.16 to 2.18 Å and 1 Sc at 2.19 Å, and lies 0.64 Å from a site of O, which in the perfect crystal has 3 neighbours at a mean 2.10 Å. One Sc has 6 O at 2.04 to 2.28 Å and 1 C at 2.19 Å, and lies 0.24 Å from a site of Hf, which in the perfect crystal has 7 neighbours at a mean 2.15 Å. The host's other largest moves are O by 0.61 Å.", "nearest_atoms_Å": ["Sc -0.61 -0.77 0.48", "C 0.60 0.77 -0.49", "O -0.89 1.07 -0.37", "O -2.05 -1.58 1.71", "O 0.63 -1.97 1.70", "O 0.47 -2.02 -0.88", "Hf 1.98 2.18 0.40", "Hf 1.50 -0.45 -2.05", "O -2.21 -1.57 -0.90", "O -0.11 0.38 2.38"]}, "Bader_charges_and_volumes_in_HSE06": "C -1.08 e and 13.1 Å³; Sc +2.08 e and 8.3 Å³", "elastic_dipole_eV": {"HSE06": [-0.4, 16.3, 14.7, 1.5, -2.4, 2.0], "DD-r²SCAN": [-0.7, 16.9, 15.3, 1.4, -2.3, 2.6], "r²SCAN": [-0.3, 16.2, 14.8, 1.3, -2.3, 2.3]}, "relaxation_volume_Å3": {"HSE06": 6.9, "DD-r²SCAN": 6.9, "r²SCAN": 7.1}, "relaxation_volume_with_the_Fermi_level_at_the_conduction_band_Å3": {"HSE06": 5.5, "DD-r²SCAN": 5.1, "r²SCAN": 5.3}, "slopes_of_the_formation_energy": {"meV_per_%_of_biaxial_strain": {"(0 0 1)": {"HSE06": -73, "DD-r²SCAN": -70, "r²SCAN": -71}}, "meV_per_%_of_strain_under_uniaxial_stress": {"[1 0 0]": {"HSE06": 76, "DD-r²SCAN": 86, "r²SCAN": 77}}}}], "levels": [{"transition": "(+3/+2)", "above_the_valence_band_eV": {"HSE06": 2.85, "DD-r²SCAN": 3.11, "r²SCAN": 1.96}, "growth_of_its_distance_from_the_valence_band_meV_per_GPa": {"HSE06": -24, "DD-r²SCAN": -21, "r²SCAN": -21}, "growth_of_its_distance_from_the_conduction_band_meV_per_GPa": {"HSE06": 33, "DD-r²SCAN": 33, "r²SCAN": 32}}, {"transition": "(+2/-1)", "above_the_valence_band_eV": {"HSE06": 3.33, "DD-r²SCAN": 3.74, "r²SCAN": 2.5}, "growth_of_its_distance_from_the_valence_band_meV_per_GPa": {"HSE06": 4, "DD-r²SCAN": 5, "r²SCAN": 5}, "growth_of_its_distance_from_the_conduction_band_meV_per_GPa": {"HSE06": 4, "DD-r²SCAN": 6, "r²SCAN": 6}}], "agreement_of_the_methods": "Each of the defect's volumes and slopes has 3 methods. Of the 16 that aren't close to zero, they agree on every sign, and their range is a median 8% of the largest size. They agree on the order of the charges' volumes.", "series_in_HSE06": {"hydrostatic_pressure": {"volume_change_%": [-1.5, 0.0, 1.5], "pressure_GPa": [3.48, 0.0, -3.15], "band_gap_eV": [6.121, 6.085, 6.062], "charge_+3": {"change_in_formation_energy_meV": [168, 0, -186], "the_same_at_the_conduction_band_meV": [275, 0, -256], "mean_distance_from_Sc_to_its_5_nearest_O_Å": [2.035, 2.044, 2.052], "mean_distance_from_C_to_its_2_nearest_O_Å": [1.302, 1.302, 1.302]}, "charge_+2": {"change_in_formation_energy_meV": [93, 0, -107], "the_same_at_the_conduction_band_meV": [164, 0, -154], "mean_distance_from_Sc_to_its_5_nearest_O_Å": [2.059, 2.068, 2.077], "mean_distance_from_C_to_its_2_nearest_O_Å": [1.389, 1.39, 1.391]}, "charge_-1": {"change_in_formation_energy_meV": [139, 0, -145], "mean_distance_from_C_to_its_1_nearest_O_Å": [1.53, 1.524, 1.52], "mean_distance_from_Sc_to_its_6_nearest_O_Å": [2.14, 2.15, 2.161]}, "(+3/+2)_above_the_valence_band_eV": [2.778, 2.853, 2.932], "(+2/-1)_above_the_valence_band_eV": [3.349, 3.333, 3.321]}, "biaxial_strain_on_(0 0 1)": {"strain_%": [-2.0, -1.0, 0.0, 1.0, 2.0], "stress_GPa": [-10.51, -5.04, 0.0, 4.52, 8.34], "volume_change_per_unit_strain": 1.42, "band_gap_eV": [6.093, 6.098, 6.085, 6.081, 6.102], "rise_of_the_valence_top_beyond_its_mean_slope_meV": [17, -2, 0, -3, -18], "charge_+3": {"change_in_formation_energy_meV": [350, 150, 0, -176, -381], "the_same_at_the_conduction_band_meV": [373, 187, 0, -189, -332], "mean_distance_from_Sc_to_its_5_nearest_O_Å": [2.027, 2.035, 2.044, 2.053, 2.062], "mean_distance_from_C_to_its_2_nearest_O_Å": [1.303, 1.303, 1.302, 1.302, 1.301]}, "charge_+2": {"change_in_formation_energy_meV": [216, 95, 0, -118, -262], "the_same_at_the_conduction_band_meV": [231, 120, 0, -127, -229], "mean_distance_from_Sc_to_its_5_nearest_O_Å": [2.049, 2.059, 2.068, 2.078, 2.088], "mean_distance_from_C_to_its_2_nearest_O_Å": [1.389, 1.39, 1.39, 1.39, 1.389]}, "charge_-1": {"change_in_formation_energy_meV": [63, 60, 0, -84, -182], "mean_distance_from_C_to_its_1_nearest_O_Å": [1.536, 1.532, 1.524, 1.518, 1.512], "mean_distance_from_Sc_to_its_6_nearest_O_Å": [2.137, 2.144, 2.15, 2.157, 2.166]}, "(+3/+2)_above_the_valence_band_eV": [2.719, 2.799, 2.853, 2.911, 2.972], "(+2/-1)_above_the_valence_band_eV": [3.282, 3.321, 3.333, 3.345, 3.36]}, "uniaxial_stress_along_[1 0 0]": {"strain_%": [-1.0, 0.0, 1.0], "stress_GPa": [-3.36, 0.0, 3.11], "volume_change_per_unit_strain": 0.54, "band_gap_eV": [6.071, 6.085, 6.102], "charge_+3": {"change_in_formation_energy_meV": [80, 0, -84], "the_same_at_the_conduction_band_meV": [36, 0, -34], "mean_distance_from_Sc_to_its_5_nearest_O_Å": [2.04, 2.044, 2.047], "mean_distance_from_C_to_its_2_nearest_O_Å": [1.301, 1.302, 1.303]}, "charge_+2": {"change_in_formation_energy_meV": [20, 0, -24], "the_same_at_the_conduction_band_meV": [-9, 0, 9], "mean_distance_from_Sc_to_its_5_nearest_O_Å": [2.065, 2.068, 2.071], "mean_distance_from_C_to_its_2_nearest_O_Å": [1.39, 1.39, 1.39]}, "charge_-1": {"change_in_formation_energy_meV": [-85, 0, 69], "mean_distance_from_C_to_its_1_nearest_O_Å": [1.529, 1.524, 1.52], "mean_distance_from_Sc_to_its_6_nearest_O_Å": [2.147, 2.15, 2.153]}, "(+3/+2)_above_the_valence_band_eV": [2.794, 2.853, 2.913], "(+2/-1)_above_the_valence_band_eV": [3.298, 3.333, 3.364]}}, "run_times": ["HSE06 relaxation and search for lower states of the perfect supercell, in the DFT code (144 atoms): 43 s on one H200.", "HSE06 relaxation and search for lower states, in the DFT code, 3 runs (144 atoms): 40 to 45 s each on one H100.", "HSE06 relaxations and searches for lower states under strain of the perfect supercell, in the DFT code, 3 runs (144 atoms): 71 to 142 s each on one H200.", "HSE06 relaxations and searches for lower states under strain, in the DFT code, 3 runs (144 atoms): 261 to 325 s each on one H100.", "DD-r²SCAN relaxation and search for lower states of the perfect supercell, in the DFT code (144 atoms): 57 s on one H100.", "DD-r²SCAN relaxation and search for lower states, in the DFT code, 3 runs (144 atoms): 48 to 65 s each on one H100.", "r²SCAN relaxation and search for lower states of the perfect supercell, in the DFT code (144 atoms): 171 s on 16 vCPUs (AMD EPYC).", "r²SCAN relaxation and search for lower states, in the DFT code, 3 runs (144 atoms): 227 to 431 s each on 16 vCPUs (AMD EPYC 9755, Intel Xeon 6975P-C)."]}